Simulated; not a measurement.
{"formula": "Sb16S3", "space_group": "R-3m", "property": "orbital make-up of the electronic states", "method": {"name": "r²SCAN+rVV10, with Löwdin's projections of the states", "program": "our DFT code", "known_error": "In our tests on 61 crystals, our DFT code and VASP agreed within 0.05 eV on a centre and 1 point on a share nine times in ten, but another choice of orbitals often changes a share by 10 to 60% of itself, and typically moves a centre by 0.1 eV, or by 0.3 for an early metal's d and 0.7 for a metal's p."}, "notes": ["Our DFT code projects the states on free atoms' orbitals, made orthogonal by Löwdin's method, and our own script averages over energy, so counts and shares are approximate.", "A shell's centre is the mean energy of the middle 80% of its filled states, over all its element's atoms, and its marks are the means around their 10% and 90% points. Its count includes its share of the bonds, so a formally empty shell has one too.", "Energies are from the Fermi level, and states are counted down to −17 eV. A shell may have gaps between its marks, so its centre is a mean and needn't be a level. Weight in a distant band can pull a mark far out, and the centre too.", "Densities of states are of both spins, and are converged to about 5%, except beside narrow peaks and in dips. Those at the Fermi level are averaged over about 0.1 eV, so beside a steep edge they take in its tail.", "The rest of the states lies in shells that aren't named, such as most elements' outer s, or in no orbital, as between the atoms.", "These states are calculated without spin–orbit coupling, which would split Sb 5p."], "structure": {"cell": {"a": 4.232, "c": 106.214}, "sites": [["Sb", "6c", 0, 0, 0.0484], ["Sb", "6c", 0, 0, 0.1004], ["Sb", "6c", 0, 0, 0.1594], ["Sb", "6c", 0, 0, 0.2107], ["Sb", "6c", 0, 0, 0.2703], ["Sb", "6c", 0, 0, 0.3183], ["Sb", "6c", 0, 0, 0.4191], ["Sb", "6c", 0, 0, 0.4706], ["S", "3a", 0, 0, 0], ["S", "6c", 0, 0, 0.3603]], "relaxed_in": "r²SCAN+rVV10", "starting_structure": "a guess, made by putting other elements into another crystal's structure, and relaxing or resizing it with learned potentials"}, "values": {"filled_shells": {"Sb 5s": {"electrons_per_atom": 1.8, "centre_eV": -9.38, "lower_mark_eV": -12.1, "upper_mark_eV": -3.7}, "Sb 5p": {"electrons_per_atom": 3.1, "centre_eV": -3.57, "lower_mark_eV": null, "upper_mark_eV": -1.2}, "S 3p": {"electrons_per_atom": 4.6, "centre_eV": -3.73, "lower_mark_eV": -6.9, "upper_mark_eV": -1.5}}, "states_at_the_fermi_level_per_eV_per_atom": 0.11, "mean_states_per_eV_per_atom_in_ranges_from_the_fermi_level": {"−1.5 to 0 eV": 0.33, "−0.3 to 0 eV": 0.11, "0 to 0.3 eV": 0.14, "0 to 1.5 eV": 0.49}, "shares_at_the_fermi_level_percent": {"Sb 5p": 76, "Sb 5s": 13, "S 3p": 7, "the rest": 5}, "states_at_the_fermi_level_per_eV_per_atom_of_its_element": {"Sb 5s": 0.016, "Sb 5p": 0.097, "S 3p": 0.046}}, "ground_state": {"method": "r²SCAN+rVV10", "program": "our DFT code", "energy_above_hull_meV_per_atom": 41, "magnetic_order": "none"}, "notes_on_the_results": {"notes": ["Part of Sb 5p lies far down, among the s bands, which pull its lower mark down to −8.6 eV, so that isn't given as a value.", "Within 1.5 eV of the Fermi level the density of states, per eV and atom and averaged over about 0.1 eV, is highest (0.73) at +1.40 eV. Within 1.5 eV of the Fermi level it is lowest (0.11) at −0.10 eV."]}, "run_times": {"this_property": ["Our DFT code, r²SCAN+rVV10 single point with density of states (19 atoms, 10×10×10 k-mesh, 18×18×18 k-mesh for the density of states): 7.0 min on 16 vCPUs (AMD EPYC)."]}}